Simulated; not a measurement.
{"formula": "CsGeH3", "space_group": "Pnma", "property": "band gap", "method": {"name": "HSE06, without phonons or spin–orbit coupling, but for the values that name the coupling", "program": "dft", "known_error": "In our tests on 150 semiconductors to which it gave 1 to 4 eV, HSE06 missed the measured gap by 0.3 eV on average, and was up to about 1 eV too narrow in ionic ones."}, "structure": {"cell": {"a": 9.658, "b": 5.963, "c": 7.529}, "sites": [["Cs", "4c", 0.1934, 0.25, 0.1575], ["Ge", "4c", 0.0459, 0.25, 0.6547], ["H", "4c", 0.3828, 0.25, 0.8112], ["H", "8d", 0.0696, 0.0574, 0.8002]], "relaxed_in": "r²SCAN", "starting_structure": "a guess, made by putting other elements into another crystal's structure, and relaxing or resizing it with learned potentials"}, "values": {"band_gap_eV": 3.41, "gap_type": "direct", "valence_top_at": "Γ", "conduction_bottom_at": "Γ", "least_direct_gap_eV": 3.41, "band_gap_with_spin_orbit_eV": 3.41}, "ground_state": {"method": "r²SCAN", "program": "dft", "energy_above_hull_meV_per_atom": 0, "band_gap_eV": 2.97, "magnetic_order": "none"}, "notes_on_the_results": {"notes": ["Spin–orbit coupling doesn't change the gap in r²SCAN on this structure, and so is taken not to change HSE06's."]}, "run_times": {"this_property": ["HSE06 single point with band energies (20 atoms, 24 k-points, bands at 1 k-point): 20 s on 16 vCPUs (Intel Xeon).", "r²SCAN+SOC single point with band energies (20 atoms, 24 k-points, with a search for the band edges over many further k-points): 20 s on 16 vCPUs (Intel Xeon).", "Together these used 11 vCPU-minutes.", "Of these, the runs added for a study of the band edges with spin–orbit coupling (methods run: r²SCAN+SOC) used 5.3 vCPU-minutes.", "A calculation may also rest on runs that weren't added for it."]}}